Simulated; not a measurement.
{"formula": "Fr2MnPo2", "space_group": "Ibam", "property": "band gap", "method": {"name": "HSE06, without phonons or spin–orbit coupling, but for the values that name the coupling", "program": "dft", "known_error": "In our tests on 44 magnetic insulators of 3d metals, HSE06 missed the measured gap, mostly an edge of absorption, by 0.7 eV on average, and was usually too wide."}, "notes": ["That is with the moments along c, and is only an estimate, since a magnet's band edges may be other states in the two methods.", "Coordinates of k are in the reciprocal axes of the conventional cell.", "The remaining notes are on the crystal's structure and ground state.", "Nearly all the compounds of Fr and Po from which the hull is built are copies of like elements' compounds, so a missing competing phase is likelier than usual.", "r²SCAN+rVV10 can choose the wrong magnetic order, or give one to a crystal that really has none."], "structure": {"cell": {"a": 8.172, "b": 15.785, "c": 7.33}, "sites": [["Fr", "8j", 0.1691, 0.3545, 0], ["Mn", "4a", 0, 0, 0.25], ["Po", "8j", 0.1816, 0.1006, 0]], "relaxed_in": "r²SCAN+rVV10", "starting_structure": "a guess, made by putting other elements into another crystal's structure, with its cell estimated from like compounds, by learned potentials and a fit to DFT's volumes"}, "values": {"band_gap_eV": 1.99, "gap_type": "indirect", "valence_top_at": "zone-boundary point k = (0, 0.5, 0.5)", "conduction_bottom_at": "Γ", "least_direct_gap_eV": 2.17, "least_direct_gap_at": "Γ", "band_gap_with_spin_orbit_eV": 1.53}, "ground_state": {"method": "r²SCAN+rVV10", "program": "dft", "energy_above_hull_meV_per_atom": 0, "band_gap_eV": 1.61, "band_gap_with_spin_orbit_eV": 1.15, "magnetic_order": "antiferromagnetic"}, "notes_on_the_results": {"notes": ["The gap with spin–orbit coupling is HSE06's, less the 0.46 eV that the coupling takes from the gap in r²SCAN+rVV10 on this structure."]}, "run_times": {"this_property": ["HSE06 single point with band energies (10 atoms, 12 k-points, bands at 2 k-points, spin-polarised): 76 s on 32 vCPUs (Intel Xeon).", "HSE06 single point (10 atoms, 12 k-points, spin-polarised): 43 s on 32 vCPUs (Intel Xeon).", "Together these used 63 vCPU-minutes."]}}